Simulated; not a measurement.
{"formula": "La(BF4)3", "space_group": "P6_3/m", "property": "Bader charges", "method": {"name": "r²SCAN, with Bader's analysis of the density", "program": "our DFT code", "known_error": "In our tests on over 100 crystals, our DFT code's and VASP's mean charges of an element differed by 0.01 e in the median, and by about 0.3 e at most, in perchlorates, where our DFT code's match a calculation with all the electrons."}, "notes": ["A Bader charge is not an oxidation state: in a salt it's usually smaller, and in an alloy it also counts how the atoms share the space.", "Our own script averages the atoms' charges, and gives any maximum of the density on a bond between two like atoms of a non-metal or metalloid to those atoms.", "The remaining notes are on the crystal's structure and ground state.", "The gap of a halide in r²SCAN is typically 25 to 35% too narrow, by our tests."], "structure": {"cell": {"a": 9.113, "c": 5.895}, "sites": [["La", "2c", "1/3", "2/3", 0.25], ["B", "6h", 0.3846, 0.0935, 0.25], ["F", "6h", 0.0243, 0.4698, 0.25], ["F", "6h", 0.2161, 0.0152, 0.25], ["F", "12i", 0.1996, 0.7421, 0.5563]], "relaxed_in": "r²SCAN", "starting_structure": "a guess, made by putting other elements into another crystal's structure, and relaxing or resizing it with learned potentials"}, "values": {"mean_charges_e": {"La": 2.5, "B": 2.52, "F": -0.84}, "mean_basin_volumes_Å3": {"La": 17.2, "B": 1.0, "F": 14.9}}, "ground_state": {"method": "r²SCAN", "program": "our DFT code", "energy_above_hull_meV_per_atom": 0, "magnetic_order": "none"}, "notes_on_the_results": {"notes": ["The basins leave out 6% of the cell, where the density is under 0.001 electrons per bohr³."]}, "run_times": {"this_property": ["Our DFT code, r²SCAN single point with Bader charges (32 atoms, 112 k-points): 13 s on 16 vCPUs (AMD EPYC)."]}}